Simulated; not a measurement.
{"formula": "MnNi3Al4", "space_group": "P4/mmm", "property": "Bader charges", "method": {"name": "r²SCAN, with Bader's analysis of the density", "program": "our DFT code", "known_error": "In our tests on over 100 crystals, our DFT code's and VASP's mean charges of an element differed by 0.01 e in the median, and by about 0.3 e at most, in perchlorates, where our DFT code's match a calculation with all the electrons."}, "notes": ["Sites are numbered by element in the order of the structure's list, and are given only where an element's atoms differ by 0.05 e or more.", "A Bader charge is not an oxidation state: in a salt it's usually smaller, and in an alloy it also counts how the atoms share the space.", "Our own script averages the atoms' charges, and gives any maximum of the density on a bond between two like atoms of a non-metal or metalloid to those atoms.", "Electrons between the atoms, as in an electride, count as an atom's unless the density has a maximum there.", "The remaining notes are on the crystal's structure and ground state.", "r²SCAN can give a metal moments that are too large, or that the real one lacks, and can choose the wrong order."], "caution": "The crystal's structure or ground state is in some doubt; see the notes after the results.", "structure": {"cell": {"a": 2.836, "c": 12.178}, "sites": [["Mn", "1a", 0, 0, 0], ["Ni", "1b", 0, 0, 0.5], ["Ni", "2g", 0, 0, 0.2621], ["Al", "2h", 0.5, 0.5, 0.1419], ["Al", "2h", 0.5, 0.5, 0.381]], "relaxed_in": "r²SCAN", "starting_structure": "a guess, made by putting other elements into another crystal's structure, and relaxing or resizing it with learned potentials"}, "values": {"mean_charges_e": {"Mn": -0.55, "Ni": -1.92, "Al": 1.58}, "charges_of_unlike_sites_e": {"Al1": 1.26, "Al2": 1.9}, "mean_basin_volumes_Å3": {"Mn": 15.8, "Ni": 17.9, "Al": 7.1}}, "ground_state": {"method": "r²SCAN", "program": "our DFT code", "energy_above_hull_meV_per_atom": 7, "magnetic_order": "antiferromagnetic", "kind_of_order_is_decided_in_this_method": false}, "notes_on_the_results": {"notes": ["The remaining notes are on the crystal's structure and ground state.", "The magnetic order is undecided, since the lowest states are too close to rank with confidence."]}, "run_times": {"this_property": ["Our DFT code, r²SCAN single point with Bader charges (16 atoms, 576 k-points, spin-polarised): 27 s on 16 vCPUs (AMD EPYC)."]}}